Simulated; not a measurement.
{"material": "A monolayer of GeTe, of SnS's type, with 180° walls", "series": ["180° walls in monolayers of SnS's type, with X and Te: the element X changes", "180° walls in monolayers of SnS's type, with Ge and X: the element X changes", "180° walls in monolayers of SnS's type, with Ge and Te above, X and Te below: the element X changes", "180° walls in monolayers of SnS's type, with Ge and X above, Ge and Te below: the element X changes"], "method": "Plane-wave PAW DFT in VASP, with static nuclei and no spin or spin–orbit coupling, for a free-standing layer. The layer's type of structure is assumed, and it may never have been made in that form. Stripes of the two polarities, with two uncharged walls along the first lattice vector, are relaxed in r²SCAN+rVV10, PBEsol and LDA, each on its own uniform layer's lattice, at 600 eV and 8×1 k-points in the wider cell. The starts aren't shaken, so a wall may be at a minimum or at the top of its barrier to motion, and no reconstruction was searched for. The FFT grids are set by hand, so that compared runs share them, and VASP warns wherever one is under its accurate size.", "definitions": "The layer has two puckered planes, in a rectangular cell of 4 atoms. Its polar shift is the metals' along x (armchair), against the chalcogens that they face across the layer. A wall's energy is half the stripes' over the uniform layer's in the same cell, per length, and is negative if stripes are preferred. It's a lone wall's only where the stripes reach nearly the whole uniform shift. Its width is twice the uniform shift over the steepest gradient between rows, and so can't be much under their spacing.", "known_errors": ["These walls weren't checked against measurements. Their energy follows the depth of the polar well, which differs widely between the methods."], "doubts": ["Some of these results are doubtful; see the notes after them."], "walls that start on a row with an upper metal, in a period of 6 cells": {"the_stripes_vanish_in": ["PBEsol", "LDA"], "energy_of_a_wall_meV_per_A": {"r²SCAN+rVV10": 75.53}, "share_of_the_uniform_shift_that_the_stripes_reach": {"r²SCAN+rVV10": 0.71}, "r²SCAN+rVV10": {"distance_between_walls_A": 12.5, "polar_shift_of_each_row_A": [0.0, 0.134, 0.216, 0.242, 0.216, 0.134, 0.0, -0.134, -0.216, -0.242, -0.216, -0.134], "polar_shift_with_no_walls_A": 0.343}}, "walls that start on a row with an upper metal, in a period of 10 cells": {"the_stripes_vanish_in": ["PBEsol", "LDA"], "energy_of_a_wall_meV_per_A": {"r²SCAN+rVV10": 84.59}, "width_A": {"r²SCAN+rVV10": 8.2}, "share_of_the_uniform_shift_that_the_stripes_reach": {"r²SCAN+rVV10": 0.96}, "r²SCAN+rVV10": {"distance_between_walls_A": 20.9, "polar_shift_of_each_row_A": [0.0, 0.177, 0.276, 0.314, 0.326, 0.33, 0.326, 0.314, 0.276, 0.177, 0.0, -0.177, -0.276, -0.314, -0.326, -0.33, -0.326, -0.314, -0.276, -0.177], "polar_shift_with_no_walls_A": 0.343}}, "walls that start between two rows, in a period of 6 cells": {"the_stripes_vanish_in": ["PBEsol", "LDA"], "energy_of_a_wall_meV_per_A": {"r²SCAN+rVV10": 75.53}, "share_of_the_uniform_shift_that_the_stripes_reach": {"r²SCAN+rVV10": 0.69}, "r²SCAN+rVV10": {"distance_between_walls_A": 12.5, "polar_shift_of_each_row_A": [-0.075, 0.075, 0.181, 0.237, 0.237, 0.181, 0.075, -0.075, -0.181, -0.237, -0.237, -0.181], "polar_shift_with_no_walls_A": 0.343}}, "walls that start between two rows, in a period of 10 cells": {"the_stripes_vanish_in": ["PBEsol", "LDA"], "energy_of_a_wall_meV_per_A": {"r²SCAN+rVV10": 84.59}, "width_A": {"r²SCAN+rVV10": 7.4}, "share_of_the_uniform_shift_that_the_stripes_reach": {"r²SCAN+rVV10": 0.96}, "r²SCAN+rVV10": {"distance_between_walls_A": 20.9, "polar_shift_of_each_row_A": [-0.099, 0.099, 0.234, 0.302, 0.321, 0.33, 0.33, 0.321, 0.302, 0.234, 0.099, -0.099, -0.234, -0.302, -0.321, -0.33, -0.33, -0.321, -0.302, -0.234], "polar_shift_with_no_walls_A": 0.343}}, "lower_wall_in_the_wider_stripes": {"r²SCAN+rVV10": "too close to tell"}, "r²SCAN+rVV10_structure_of_the_wider_stripes_with_walls_on_a_row_with_an_upper_metal": {"cell_A": [[4.4257, 0.0, 0.0], [0.0, 41.7647, 0.0], [0.0, 0.0, 17.0]], "fractional_positions": {"Ge": "0.0455 0.0000 0.5673; 0.5929 0.0503 0.4307; 0.1246 0.1003 0.5700; 0.6415 0.1504 0.4291; 0.1489 0.2001 0.5719; 0.6508 0.2500 0.4294; 0.1489 0.2999 0.5719; 0.6415 0.3496 0.4291; 0.1246 0.3997 0.5700; 0.5929 0.4497 0.4307; 0.0455 0.5000 0.5673; 0.4980 0.5503 0.4307; 0.9663 0.6003 0.5700; 0.4494 0.6504 0.4291; 0.9420 0.7001 0.5719; 0.4401 0.7500 0.4294; 0.9420 0.7999 0.5719; 0.4494 0.8496 0.4291; 0.9663 0.8997 0.5700; 0.4980 0.9497 0.4307", "Te": "0.5530 0.0495 0.5884; 0.0455 0.0000 0.4096; 0.5705 0.1497 0.5871; 0.0622 0.0996 0.4122; 0.5761 0.2500 0.5875; 0.0751 0.2000 0.4138; 0.5705 0.3503 0.5871; 0.0751 0.3000 0.4138; 0.5530 0.4505 0.5884; 0.0622 0.4004 0.4122; 0.5379 0.5495 0.5884; 0.0455 0.5000 0.4096; 0.5204 0.6497 0.5871; 0.0288 0.5996 0.4122; 0.5148 0.7500 0.5875; 0.0158 0.7000 0.4138; 0.5204 0.8503 0.5871; 0.0158 0.8000 0.4138; 0.5379 0.9505 0.5884; 0.0288 0.9004 0.4122"}}, "notes_on_the_results": {"doubts": ["In PBEsol and LDA even the wider stripes vanish as they relax, so no wall is given. Stripes that were wider still might survive."]}, "run_times": ["r²SCAN+rVV10 relaxation in VASP, 4 runs (4 atoms): 346 to 939 s each on 16 vCPUs (AMD EPYC, Intel Xeon).", "r²SCAN+rVV10 relaxation in VASP, 10 runs (24 to 40 atoms): 931 to 11,740 s each on 32 vCPUs (AMD EPYC, Intel Xeon).", "PBEsol relaxation in VASP, 2 runs (4 atoms): 169 to 468 s each on 8 vCPUs (AMD EPYC).", "PBEsol relaxation in VASP (4 atoms): 304 s on 16 vCPUs (AMD EPYC).", "PBEsol relaxation in VASP, 10 runs (24 to 40 atoms): 641 to 4,242 s each on 32 vCPUs (AMD EPYC, Intel Xeon).", "LDA relaxation in VASP, 2 runs (4 atoms): 96 to 539 s each on 8 vCPUs (AMD EPYC).", "LDA relaxation in VASP (4 atoms): 338 s on 16 vCPUs (AMD EPYC).", "LDA relaxation in VASP, 10 runs (24 to 40 atoms): 446 to 3,991 s each on 32 vCPUs (AMD EPYC, Intel Xeon)."]}